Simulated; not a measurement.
{"formula": "Sc2Ni2Ge", "space_group": "Immm", "property": "plasma frequency and Fermi velocity", "method": {"name": "r²SCAN", "program": "The DFT code and BoltzTraP2 26.3.1", "known_error": "In our tests on 28 metals, its plasma frequencies missed the measured ones by 13% in the median and were mostly too high, most of all in the magnets Fe and FeSn, at 1.7 and 2.6 times the measured."}, "notes": ["BoltzTraP2 interpolated the bands from 419 irreducible k-points. The sums over the Fermi surface are at 300 K, without spin–orbit coupling. The plasma frequency is Drude's, unscreened. All electrons are taken to have one mean free path λ, which isn't calculated. Correlations that make electrons heavier are left out."], "values": {"plasma_frequency_eV": 4.15, "rms_fermi_velocity_1e5_m_per_s": 3.89, "resistivity_times_mean_free_path_1e-16_ohm_m2": 12.1, "lowest_plasma_frequency_eV": 2.44, "highest_plasma_frequency_eV": 5.06, "resistivity_times_mean_free_path_along_best_axis_1e-16_ohm_m2": 8.79, "resistivity_times_mean_free_path_along_worst_axis_1e-16_ohm_m2": 29.4}, "structure": {"cell": {"a": 4.011, "b": 5.034, "c": 7.746}, "sites": [["Sc", "4i", 0, 0, 0.3009], ["Ni", "4g", 0, 0.2654, 0], ["Ge", "2b", 0, 0.5, 0.5]], "relaxed_in": "r²SCAN", "starting_structure": "a guess, made by putting other elements into a known structure and scaling its cell"}, "ground_state": {"method": "r²SCAN", "program": "dft", "energy_above_hull_meV_per_atom": 47, "magnetic_order": "none"}, "notes_on_the_results": {"notes": ["The plasma frequency is 5.06 eV along a, 4.49 along c and 2.44 along b, with a root mean square of 4.15. On their own k-mesh, these sums have 0.68 states per eV and atom at the Fermi level.", "The resistivity times λ is 8.79 × 10⁻¹⁶ Ω m² along a, 9.94 along c and 29.4 along b, with a harmonic mean of 12.1."]}, "run_times": {"this_property": ["r²SCAN single point with band energies, 3 runs (5 atoms, 576 k-points): from 12 s (bands at 152 k-points) to 50 s (bands at 419 k-points) on 4 vCPUs (Intel Xeon), summing to 1.7 min.", "BoltzTraP2, band interpolation and Boltzmann transport, 2 runs (5 atoms, 5 bands): 6 s (152 irreducible k-points) and 6 s (419 irreducible k-points) on 4 vCPUs (AMD EPYC).", "Together these used 7.5 vCPU-minutes."]}}